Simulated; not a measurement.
{"series": "Adsorption of compounds of Hf on bare C54-TiSi₂(001)", "what_changes": "the ligands", "about": "These values are gathered from the members' own records, and the series may have further members that aren't given here. A pair of members is compared in the methods that have both. The methods disagree on it if two put it in opposite orders, each by more than any stated margin, and it's otherwise too close to tell if one is within that margin. Signs are counted likewise. A percentage is null where the mean size is within the margin. Agreement between methods doesn't show that they're right.", "quantities": [{"quantity": "adsorption energy, in eV", "methods_and_checks": ["Plane-wave PAW DFT, with one adsorbate in a periodic slab's cell. A learned potential proposed the poses, r²SCAN+rVV10 relaxed the best, and the other functionals took its lowest structure, which they relaxed again on metals and left as it was elsewhere, so another form may be lower in them. Each value is for the lowest structure found in which the adsorbate stays whole, counted from the clean slab and the free adsorbate, and is negative for binding. A member that reacted in every start, or in effect in its lowest structure, is missing. Reactions weren't searched for and no barrier was calculated, so a member with no remark on a lower product may be only metastable too. Members can also differ in their cell, as each one's coverage shows, and unlike surfaces in their slab's thickness and in how fully they're ended."], "members": [{"member": "HfCl4", "note": "0.6 per nm²; Hf bonded to the surface's Si at 2.61 Å, with 1 Hf–Cl bond much stretched; counted from a metastable form of the clean slab; its class is unchecked against measurements; its own record has a doubt", "r²SCAN+rVV10": -3.5, "rev-vdW-DF2": -3.35, "optB88-vdW": -3.37}, {"member": "HfI4", "note": "0.6 per nm²; Hf bonded to the surface's Si at 2.59 Å; counted from a metastable form of the clean slab; its class is unchecked against measurements", "r²SCAN+rVV10": -4.85, "rev-vdW-DF2": -4.68, "optB88-vdW": -4.63}, {"member": "Hf(NMe2)4", "note": "0.6 per nm²; N bonded to the surface's Ti at 2.11 Å; counted from a metastable form of the clean slab; its class is unchecked against measurements", "r²SCAN+rVV10": -3.47, "rev-vdW-DF2": -3.24}, {"member": "Hf(NEtMe)4", "note": "0.6 per nm²; N bonded to the surface's Ti at 2.11 Å; counted from another form of the clean slab, 0.09 eV below its first in r²SCAN+rVV10; counted from a metastable form of the clean slab; its class is unchecked against measurements", "r²SCAN+rVV10": -3.32, "rev-vdW-DF2": -3.07, "optB88-vdW": -3.25}], "agreement": {"margin": 0.05, "all methods": {"on_each_member's_sign": {"agree": 4, "disagree": 0}, "on_each_pair's_order": {"agree": 5, "disagree": 0, "too_close_to_tell": 1}}, "rev-vdW-DF2 against r²SCAN+rVV10": {"on_each_member's_sign": {"agree": 4, "disagree": 0}, "on_each_pair's_order": {"agree": 5, "disagree": 0, "too_close_to_tell": 1}, "mean_difference": 0.2, "mean_absolute_difference_as_percent_of_the_mean_size": 5.3, "mean_absolute_difference_in_changes_between_members_as_percent_of_their_mean_size": 7.8}, "optB88-vdW against r²SCAN+rVV10": {"on_each_member's_sign": {"agree": 3, "disagree": 0}, "on_each_pair's_order": {"agree": 3, "disagree": 0}, "mean_difference": 0.14, "mean_absolute_difference_as_percent_of_the_mean_size": 3.6, "mean_absolute_difference_in_changes_between_members_as_percent_of_their_mean_size": 9.8}}}]}